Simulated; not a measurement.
{"formula": "InSe2O5F", "space_group": "C222_1", "property": "effective masses", "method": {"name": "r²SCAN without spin–orbit coupling or phonons, as the bare bands' conductivity masses, averaged over each edge's carriers at 300 K", "program": "The DFT code and BoltzTraP2 26.3.1", "known_error": "We have no test on bands as narrow as its holes', whose masses depend strongly on the functional, and whose real carriers often hop as small polarons, while in our tests the electrons' masses of 12 semiconductors were 8% off HSE06's."}, "notes": ["A carrier's mass is the harmonic mean over directions.", "The distance to the next band is the least at one k-point, among the states within 0.1 eV of the edge.", "Coordinates of k are in the reciprocal axes of the conventional cell.", "The remaining notes are on the crystal's structure and ground state.", "The gap in r²SCAN is typically 20 to 30% too narrow, by our tests."], "structure": {"cell": {"a": 7.195, "b": 11.525, "c": 12.822}, "sites": [["In", "8c", 0.1434, 0.1046, 0.3779], ["Se", "8c", 0.0697, 0.2541, 0.6042], ["Se", "8c", 0.2047, 0.4665, 0.3496], ["O", "8c", 0.0169, 0.228, 0.4786], ["O", "8c", 0.0684, 0.0248, 0.8781], ["O", "8c", 0.1285, 0.4044, 0.5795], ["O", "8c", 0.1412, 0.2719, 0.8428], ["O", "8c", 0.1942, 0.4973, 0.2227], ["F", "4a", 0.7481, 0, 0], ["F", "4b", 0, 0.1816, 0.25]], "relaxed_in": "r²SCAN", "starting_structure": "a guess, made by putting other elements into another crystal's structure, and relaxing or resizing it with learned potentials"}, "values": {"electron_mass_mₑ": 1.5, "electron_masses_by_direction_mₑ": {"along b": 0.95, "along a": 1.6, "along c": 2.6}, "electron_density_of_states_mass_mₑ": 1.5, "effective_density_of_conduction_states_at_300_K_per_cm3": 4.6e+19, "conduction_bottom_at": "zone-boundary point k = (0, 1, 0)", "distance_to_the_next_conduction_band_eV": 0.0, "hole_mass_mₑ": 3.8, "hole_masses_by_direction_mₑ": {"along a": 1.9, "along c": 4.2, "along b": 26}, "hole_density_of_states_mass_mₑ": 6.4, "effective_density_of_valence_states_at_300_K_per_cm3": 4.1e+20, "valence_top_at": "zone-boundary point k = (0.5, 0.5, 0)", "distance_to_the_next_valence_band_eV": 0.0}, "ground_state": {"method": "r²SCAN", "program": "dft", "energy_above_hull_meV_per_atom": 0, "magnetic_order": "none"}, "run_times": {"this_property": ["r²SCAN single point with band energies, 6 runs (36 atoms, 16 k-points): from 19 s (bands at 21 k-points) to 3.5 min (bands at 320 k-points) on 16 vCPUs (AMD EPYC), summing to 10 min.", "BoltzTraP2, band interpolation and Boltzmann transport (36 atoms, 7 bands, 291 irreducible k-points): 11 s on 4 vCPUs (AMD EPYC).", "Together these used 2.7 vCPU-hours."]}}